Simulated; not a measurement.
{"formula": "Rb2PuTe3", "space_group": "C2/m", "property": "Bader charges", "method": {"name": "r²SCAN+rVV10, with Bader's analysis of the density", "program": "our DFT code", "known_error": "In our tests on over 100 crystals, our DFT code's and VASP's mean charges of an element differed by 0.01 e in the median, and by about 0.3 e at most, in perchlorates, where our DFT code's match a calculation with all the electrons."}, "notes": ["A Bader charge is not an oxidation state: in a salt it's usually smaller, and in an alloy it also counts how the atoms share the space.", "Our own script averages the atoms' charges, and gives any maximum of the density on a bond between two like atoms of a non-metal or metalloid to those atoms.", "The values leave out spin–orbit coupling.", "The remaining notes are on the crystal's structure and ground state.", "A partly filled 5f shell has several states in r²SCAN, and a calculation can end in one that is up to 0.1 eV per atom above the lowest, with another gap and another ranking of the magnetic orders.", "The ground state's band edges weren't searched for again with spin–orbit coupling, so its gap with that may be too wide. The ground state's two gaps alone don't show whether spin–orbit coupling has inverted the bands.", "With spin–orbit coupling a gap in r²SCAN+rVV10 is usually too narrow, unless the bands are inverted, so it needn't be nearer the real one than the gap without.", "r²SCAN+rVV10 can choose the wrong magnetic order, or give one to a crystal that really has none."], "caution": "The crystal's structure or ground state is in some doubt; see the notes after the results.", "values": {"mean_charges_e": {"Rb": 0.78, "Pu": 1.65, "Te": -1.07}, "mean_basin_volumes_Å3": {"Rb": 30.1, "Pu": 22.9, "Te": 52.6}}, "structure": {"cell": {"a": 8.146, "b": 14.274, "c": 8.779, "beta": 108.64}, "sites": [["Rb", "2a", 0, 0, 0], ["Rb", "2d", 0, 0.5, 0.5], ["Rb", "4g", 0, 0.3499, 0], ["Pu", "4h", 0, 0.1684, 0.5], ["Te", "4i", 0.193, 0, 0.7002], ["Te", "8j", 0.2409, 0.1885, 0.2916]], "relaxed_in": "r²SCAN+rVV10", "starting_structure": "a guess, made by putting other elements into another crystal's structure, and relaxing or resizing it with learned potentials"}, "ground_state": {"method": "r²SCAN+rVV10", "program": "our DFT code", "energy_above_hull_meV_per_atom": 62, "magnetic_order": "antiferromagnetic"}, "notes_on_the_results": {"notes": ["The remaining notes are on the crystal's structure and ground state.", "The ground state's moments on plutonium are the spins alone, without the orbital moments that spin–orbit coupling brings. The real moments on plutonium, and their order, may be quite different, or they may vanish.", "In r²SCAN+rVV10, a gap as narrow as this crystal's is often half the real one, or less."]}, "run_times": {"this_property": ["Our DFT code, r²SCAN+rVV10 single point with Bader charges (24 atoms, 50 k-points, spin-polarised): 2.1 min on 16 vCPUs (Intel Xeon)."]}}